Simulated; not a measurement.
{"material": "F-43m ZnS(110) on I4/mmm Ba₂ZnN₂(001)", "family": "junctions of semiconductors and insulators", "design": {"substrate": "Ba2ZnN2", "film": "ZnS", "fit": 1}, "method": "One abrupt interface between two stoichiometric slabs in vacuum, at 0 K, with the film strained to the substrate. Indices are on the axes of each space group's standard setting. Each crystal was relaxed beforehand in r²SCAN+rVV10 in VASP. The learned potential PET-MAD ranked its faces and endings, and with D3 chose the arrangement, and but for magnetic metals and some other magnets set the film's thinning and inner displacements and each slab's far face, which DFT holds as they are. r²SCAN+rVV10 in our DFT code (PAW, 480 eV, dipole correction) relaxed up to 6 Å on each side of the interface, and the same atoms of each slab alone, for up to three pairs of endings. The values are those of the pair with the highest work of separation less the cost of its two cuts, which is the potential's less what the bare slabs gain in DFT. Band edges are those of the unstrained bulk crystals in HSE06, plus any spin–orbit shift from r²SCAN in VASP, lined up by the atoms' potentials in each slab's middle, and followed to the interface along any field there.", "check_against_measurements": {"summary": "The valence offsets were compared with published measurements on 103 pairs, whatever face was measured, and the conduction offsets on 40, many of them derived from measured gaps. They were 0.91 and 0.93 eV off (root mean square). Half of the valence offsets were within 0.38 eV, but 19 missed by over 1 eV, and the worst by 3.9 eV. Sorted afterwards, those with a face that is said to be made neutral by a partly filled plane, or with a warning of a field, did no better than predicting no change, and those with a gap of over 6 eV were about 1.2 eV off. The work and the dipole are unchecked. About a fifth of the library was added after this comparison: most of its magnets, ordered alloys and semimetals, every crystal of over 24 atoms, and those with Pr, Nd or a noble gas.", "properties": {"valence offset": {"bar": "missed, with a mean error in a change of 0.92 eV, against a bar of 0.35 and 1.76 for predicting no change", "least_change_taken_as_resolved": "0.95 eV"}, "conduction offset": {"bar": "missed, with a mean error in a change of 0.70 eV, against a bar of 0.35 and 1.42 for predicting no change", "least_change_taken_as_resolved": "0.95 eV"}}}, "known_limit": "Our DFT code often warns that a k-mesh, which is shifted off Γ, lacks the crystal's symmetry. For 107 bulk crystals with that warning, the HSE06 gaps were within 0.1 eV of VASP's. Its effect on the slabs is untested.", "warnings": ["Nothing tests how far the two crystals would react in time, or whether this interface could be grown. Other faces, endings or oxygen contents can give very different values."], "caution": "Some of these results are doubtful; see the notes after them.", "substrate": {"formula": "Ba2ZnN2", "space_group": "I4/mmm", "lattice_lengths_A": [4.146, 4.146, 12.914], "face": "(001)", "cells_in_the_ending": 1, "outer_planes_before_relaxing": "BaN, Zn at 2.0 Å", "on_the_relaxed_bare_face": "each element's outermost atom lies at a depth of 0.0 Å for Ba, 0.5 Å for N and 2.3 Å for Zn", "hse06_gap_eV": 1.18, "r2scan_rvv10_gap_without_spin_orbit_coupling_eV": 0.67, "spin_orbit_coupling_included": true, "bare_ionisation_energy_eV": 2.16, "bare_electron_affinity_eV": 0.97}, "film": {"formula": "ZnS", "space_group": "F-43m", "lattice_lengths_A": [5.37, 5.37, 5.37], "face": "(110)", "cells_in_the_ending": 1, "outer_planes_before_relaxing": "ZnS, ZnS at 1.9 Å", "on_the_relaxed_bare_face": "each element's outermost atom lies at a depth of 0.0 Å for S and 0.6 Å for Zn", "note": "The lattice lengths are the unstrained crystal's, and the bare levels the strained film's.", "hse06_gap_eV": 3.4, "r2scan_rvv10_gap_without_spin_orbit_coupling_eV": 2.7, "spin_orbit_coupling_included": true, "bare_ionisation_energy_eV": 6.8, "bare_electron_affinity_eV": 3.4}, "fit": "5 cells of ZnS(110) on 6 of Ba₂ZnN₂(001), with [1-11] along [2-10], in 103.1 Å² and 220 atoms; the film is strained by +3.6% and −2.4% in the plane and −0.9% along its normal", "values": {"valence_offset_eV": -3.06, "conduction_offset_eV": -0.84, "work_of_separation_J_per_m2": 0.65, "shortest_distance_across_A": 1.83, "interface_dipole_eV": 1.58, "alignment": "staggered (type II), with the lower conduction edge in ZnS and the higher valence edge in Ba₂ZnN₂"}, "standard_errors": {"valence_offset_eV": 0.2, "conduction_offset_eV": 0.2, "interface_dipole_eV": 0.2}, "definitions": {"valence_offset_eV": "The film's valence edge less the substrate's.", "conduction_offset_eV": "The film's conduction edge less the substrate's.", "work_of_separation_J_per_m2": "The energy to part the interface into two relaxed slabs, with the film still strained.", "shortest_distance_across_A": "The shortest distance between an atom of the substrate and one of the film.", "interface_dipole_eV": "How far joining raises the film's levels against the substrate's, from where a common vacuum level puts them.", "standard_errors": "Rough allowances for tied endings, a field in a slab, charge in r²SCAN's bands or a semimetal's gap on the k-mesh. They aren't statistical, and leave out the method's own error."}, "search": ["the learned potential PET-MAD, with D3's dispersion, relaxed 32 placings, and has a work of separation of 0.70 J/m² for this one", "Ba₂ZnN₂ ends, before relaxing and in one cell of its face, in BaN, Zn at 2.0 Å", "ZnS ends, before relaxing and in one cell of its face, in ZnS, ZnS at 1.9 Å"], "other_endings": [], "bonding": "shortest distance across 1.83 Å (Zn–N, the film's atom first); contacts within 1.17 times their covalent radii and 0.7 Å of both atoms' shortest: Zn–N 1.0 per nm² at 1.83 Å, S–Ba 7.8 per nm² at 3.15–3.60 Å, Zn–Ba 3.9 per nm² at 3.52–3.84 Å", "structure": {"cell_A": [[4.146, 8.292, 0.0], [-8.292, 8.292, 0.0], [0.0, 0.0, 57.6]], "symbols": "Ba N Zn N Ba Ba N Zn N Ba Ba N Zn N Ba Ba N Zn N Ba Ba N Zn N Ba Ba N Zn N Ba Ba N Zn N Ba Ba N Zn N Ba Ba N Zn N Ba Ba N Zn N Ba Ba N Zn N Ba Ba N Zn N Ba Ba N Zn N Ba Ba N Zn N Ba Ba N Zn N Ba Ba N Zn N Ba Ba N Zn N Ba Ba N Zn N Ba Ba N Zn N Ba Ba N Zn N Ba Ba N Zn N Ba Ba N Zn N Ba Ba N Zn N Ba Ba N Zn N Ba Zn S Zn S Zn S Zn S Zn S Zn S Zn S Zn S Zn S Zn S Zn S Zn S Zn S Zn S Zn S Zn S Zn S Zn S Zn S Zn S Zn S Zn S Zn S Zn S Zn S Zn S Zn S Zn S Zn S Zn S Zn S Zn S Zn S Zn S Zn S Zn S Zn S Zn S Zn S Zn S Zn S Zn S Zn S Zn S Zn S Zn S Zn S Zn S Zn S Zn S", "substrate_atoms": 120, "positions_from_the_learned_potential_A": [[-4.14, 4.14, 6.98], [-2.06, 6.22, 7.37], [-2.07, 6.22, 9.17], [-2.08, 6.22, 10.99], [-0.0, 8.29, 11.13], [-2.07, 6.22, 13.57], [-0.0, 8.29, 13.75], [-0.0, 12.44, 15.57], [-0.0, 12.44, 17.4], [-2.07, 6.22, 17.58], [-4.15, 4.15, 20.02], [-2.07, 6.22, 20.2], [-2.07, 6.22, 22.03], [-2.07, 6.22, 23.85], [-0.0, 8.29, 24.03], [-2.05, 6.24, 26.5], [0.06, 8.2, 26.57], [-3.93, 4.25, 28.28], [-0.75, 8.85, 30.01], [-1.73, 6.35, 30.71], [-4.14, 8.29, 6.98], [-2.06, 10.36, 7.37], [-2.07, 10.36, 9.17], [-2.08, 10.37, 10.99], [-0.0, 12.44, 11.13], [-2.07, 10.36, 13.57], [-0.0, 12.44, 13.75], [-4.15, 8.29, 15.57], [-4.15, 8.29, 17.4], [-2.07, 10.36, 17.58], [-4.15, 8.29, 20.02], [-2.07, 10.36, 20.2], [-2.07, 10.36, 22.03], [-2.07, 10.36, 23.85], [-0.0, 12.44, 24.03], [-2.09, 10.38, 26.49], [-0.07, 12.33, 26.52], [-4.35, 8.27, 28.38], [-3.42, 4.61, 29.95], [-2.8, 10.24, 30.74], [-4.14, 12.44, 6.98], [-6.21, 6.22, 7.37], [-6.22, 6.22, 9.17], [-6.22, 6.22, 10.99], [-4.15, 8.29, 11.13], [-6.22, 6.22, 13.57], [-4.15, 8.29, 13.75], [-4.15, 12.44, 15.57], [-4.15, 12.44, 17.4], [-2.07, 14.51, 17.58], [-4.15, 12.44, 20.02], [-2.07, 14.51, 20.2], [-2.07, 14.51, 22.03], [-2.07, 14.51, 23.85], [-4.15, 8.29, 24.03], [-6.22, 6.24, 26.5], [-4.1, 8.2, 26.58], [-3.92, 12.53, 28.35], [-4.78, 8.45, 30.12], [-5.52, 5.86, 30.8], [-8.28, 8.29, 6.98], [-6.21, 10.36, 7.37], [-6.22, 10.36, 9.17], [-6.22, 10.37, 10.99], [-4.15, 12.44, 11.13], [-6.22, 10.36, 13.57], [-4.15, 12.44, 13.75], [0.0, 0.0, 15.57], [0.0, 0.0, 17.4], [-6.22, 10.36, 17.58], [-8.29, 8.29, 20.02], [-6.22, 10.36, 20.2], [-6.22, 10.36, 22.03], [-6.22, 10.36, 23.85], [-4.15, 12.44, 24.03], [-6.21, 10.38, 26.54], [-4.2, 12.35, 26.57], [3.95, 8.48, 28.34], [-3.45, 12.88, 30.04], [-6.78, 9.74, 31.05], [0.01, 4.14, 6.98], [2.08, 6.22, 7.37], [2.08, 6.22, 9.17], [2.07, 6.22, 10.99], [4.14, 8.29, 11.13], [2.07, 6.22, 13.57], [4.15, 8.29, 13.75], [0.0, 4.15, 15.57], [0.0, 4.15, 17.4], [2.07, 6.22, 17.58], [0.0, 4.15, 20.02], [2.07, 6.22, 20.2], [2.07, 6.22, 22.03], [2.07, 6.22, 23.85], [4.15, 8.29, 24.03], [2.06, 6.23, 26.5], [-4.11, 16.52, 26.56], [0.18, 4.19, 28.64], [3.51, 8.81, 30.04], [2.86, 6.24, 30.6], [0.01, 8.29, 6.98], [-2.06, 2.07, 7.37], [-2.07, 2.07, 9.17], [-2.08, 2.08, 10.99], [-0.0, 4.14, 11.13], [-2.07, 2.07, 13.57], [-0.0, 4.15, 13.75], [0.0, 8.29, 15.57], [0.0, 8.29, 17.4], [2.07, 10.36, 17.58], [0.0, 8.29, 20.02], [2.07, 10.36, 20.2], [2.07, 10.36, 22.03], [2.07, 10.36, 23.85], [-0.0, 4.15, 24.03], [-2.08, 2.09, 26.49], [0.01, 4.09, 26.83], [-0.23, 8.44, 28.34], [0.57, 4.6, 30.39], [1.39, 10.36, 30.67], [-1.26, 12.14, 50.04], [-3.42, 12.3, 50.62], [1.81, 10.14, 48.71], [-0.47, 10.57, 48.61], [-1.09, 11.81, 46.72], [-4.21, 5.61, 46.77], [-3.99, 13.46, 44.87], [-0.47, 10.57, 44.87], [-1.09, 11.8, 42.99], [-3.37, 12.23, 42.99], [1.82, 10.14, 41.11], [-0.47, 10.57, 41.11], [-1.09, 11.8, 39.23], [-4.2, 5.59, 39.23], [1.82, 10.16, 37.41], [-0.47, 10.58, 37.32], [-1.11, 11.83, 35.46], [-4.18, 5.59, 35.53], [1.67, 10.54, 34.19], [-0.51, 10.66, 33.5], [-7.9, 8.82, 50.04], [2.39, 8.98, 50.62], [-4.82, 6.82, 48.71], [-7.11, 7.25, 48.61], [-7.73, 8.49, 46.72], [-6.7, 10.58, 46.77], [1.82, 10.14, 44.87], [-7.1, 7.25, 44.87], [-7.72, 8.48, 42.99], [2.43, 8.91, 42.99], [-4.82, 6.83, 41.11], [-7.1, 7.25, 41.11], [-7.72, 8.48, 39.23], [-6.69, 10.57, 39.23], [-4.84, 6.85, 37.43], [-7.12, 7.26, 37.3], [-7.67, 8.58, 35.45], [-6.74, 10.64, 35.26], [-5.02, 7.18, 34.21], [-7.16, 7.26, 33.48], [-2.09, 5.51, 50.04], [-4.25, 5.66, 50.62], [0.99, 3.5, 48.71], [-1.3, 3.93, 48.61], [-1.92, 5.17, 46.72], [-0.89, 7.27, 46.77], [-4.82, 6.83, 44.87], [-1.3, 3.94, 44.87], [-1.92, 5.17, 42.99], [-4.2, 5.59, 42.99], [0.99, 3.51, 41.11], [-1.3, 3.94, 41.11], [-1.92, 5.17, 39.23], [-0.89, 7.25, 39.23], [1.02, 3.42, 37.26], [-1.28, 3.94, 37.31], [-1.87, 5.14, 35.41], [-0.89, 7.24, 35.52], [0.47, 4.42, 32.22], [-1.52, 4.11, 33.36], [-4.58, 10.48, 50.04], [-6.73, 10.64, 50.62], [-1.5, 8.48, 48.71], [-3.79, 8.91, 48.61], [-4.41, 10.15, 46.72], [-3.38, 12.24, 46.77], [0.99, 3.51, 44.87], [-3.79, 8.91, 44.87], [-4.4, 10.14, 42.99], [-6.69, 10.57, 42.99], [-1.5, 8.48, 41.11], [-3.79, 8.91, 41.11], [-4.4, 10.14, 39.23], [-3.37, 12.23, 39.23], [-1.52, 8.5, 37.42], [-3.8, 8.92, 37.33], [-4.54, 10.16, 35.49], [-3.39, 12.21, 35.5], [-1.66, 8.85, 34.18], [-3.82, 8.95, 33.55], [1.22, 7.16, 50.04], [-0.93, 7.32, 50.62], [-3.99, 13.45, 48.71], [2.01, 5.59, 48.61], [1.4, 6.83, 46.72], [2.42, 8.92, 46.77], [-1.5, 8.48, 44.87], [2.02, 5.59, 44.87], [1.4, 6.83, 42.99], [-0.89, 7.25, 42.99], [-3.99, 13.46, 41.11], [2.02, 5.59, 41.11], [1.4, 6.83, 39.23], [2.43, 8.91, 39.23], [-4.01, 13.48, 37.41], [2.0, 5.58, 37.33], [1.38, 6.81, 35.47], [2.44, 8.9, 35.5], [-4.24, 13.72, 34.08], [1.91, 5.72, 33.51]], "relaxed_positions_A": [[-4.14, 4.14, 6.98], [-2.06, 6.22, 7.37], [-2.07, 6.22, 9.17], [-2.08, 6.22, 10.99], [-0.0, 8.29, 11.13], [-2.07, 6.22, 13.57], [0.0, 8.29, 13.75], [0.0, 12.44, 15.57], [0.0, 12.44, 17.4], [-2.07, 6.22, 17.58], [-4.15, 4.15, 20.02], [-2.07, 6.22, 20.2], [-2.07, 6.22, 22.03], [-2.07, 6.22, 23.85], [0.0, 8.29, 24.03], [-2.07, 6.23, 26.51], [0.06, 8.21, 26.62], [-3.99, 4.22, 28.32], [-0.63, 8.8, 30.1], [-1.79, 6.36, 30.7], [-4.14, 8.29, 6.98], [-2.06, 10.36, 7.37], [-2.07, 10.36, 9.17], [-2.08, 10.37, 10.99], [-0.0, 12.44, 11.13], [-2.07, 10.36, 13.57], [0.0, 12.44, 13.75], [-4.15, 8.29, 15.57], [-4.15, 8.29, 17.4], [-2.07, 10.36, 17.58], [-4.15, 8.29, 20.02], [-2.07, 10.36, 20.2], [-2.07, 10.36, 22.03], [-2.07, 10.36, 23.85], [0.0, 12.44, 24.03], [-2.07, 10.37, 26.5], [-0.05, 12.33, 26.54], [-4.31, 8.27, 28.42], [-3.51, 4.58, 30.01], [-2.72, 10.24, 30.73], [-4.14, 12.44, 6.98], [-6.21, 6.22, 7.37], [-6.22, 6.22, 9.17], [-6.22, 6.22, 10.99], [-4.15, 8.29, 11.13], [-6.22, 6.22, 13.57], [-4.15, 8.29, 13.75], [-4.15, 12.44, 15.57], [-4.15, 12.44, 17.4], [-2.07, 14.51, 17.58], [-4.15, 12.44, 20.02], [-2.07, 14.51, 20.2], [-2.07, 14.51, 22.03], [-2.07, 14.51, 23.85], [-4.15, 8.29, 24.03], [-6.24, 6.23, 26.5], [-4.1, 8.2, 26.62], [-3.99, 12.51, 28.43], [-4.67, 8.45, 30.18], [-5.6, 5.89, 30.8], [-8.28, 8.29, 6.98], [-6.21, 10.36, 7.37], [-6.22, 10.36, 9.17], [-6.22, 10.37, 10.99], [-4.15, 12.44, 11.13], [-6.22, 10.36, 13.57], [-4.15, 12.44, 13.75], [0.0, 0.0, 15.57], [0.0, 0.0, 17.4], [-6.22, 10.36, 17.58], [-8.29, 8.29, 20.02], [-6.22, 10.36, 20.2], [-6.22, 10.36, 22.03], [-6.22, 10.36, 23.85], [-4.15, 12.44, 24.03], [-6.2, 10.38, 26.54], [-4.18, 12.36, 26.64], [4.01, 8.48, 28.37], [-3.55, 12.86, 30.16], [-6.69, 9.77, 31.04], [0.01, 4.14, 6.98], [2.08, 6.22, 7.37], [2.08, 6.22, 9.17], [2.07, 6.22, 10.99], [4.14, 8.29, 11.13], [2.07, 6.22, 13.57], [4.15, 8.29, 13.75], [0.0, 4.15, 15.57], [0.0, 4.15, 17.4], [2.07, 6.22, 17.58], [0.0, 4.15, 20.02], [2.07, 6.22, 20.2], [2.07, 6.22, 22.03], [2.07, 6.22, 23.85], [4.15, 8.29, 24.03], [2.06, 6.23, 26.49], [-4.11, 16.52, 26.59], [0.15, 4.18, 28.68], [3.61, 8.81, 30.1], [2.73, 6.3, 30.57], [0.01, 8.29, 6.98], [-2.06, 2.07, 7.37], [-2.07, 2.07, 9.17], [-2.08, 2.08, 10.99], [-0.0, 4.14, 11.13], [-2.07, 2.07, 13.57], [0.0, 4.15, 13.75], [0.0, 8.29, 15.57], [0.0, 8.29, 17.4], [2.07, 10.36, 17.58], [0.0, 8.29, 20.02], [2.07, 10.36, 20.2], [2.07, 10.36, 22.03], [2.07, 10.36, 23.85], [0.0, 4.15, 24.03], [-2.07, 2.08, 26.49], [0.01, 4.09, 26.88], [-0.16, 8.4, 28.4], [0.51, 4.62, 30.44], [1.46, 10.39, 30.68], [-1.27, 12.13, 50.06], [-3.42, 12.29, 50.64], [1.81, 10.13, 48.74], [-0.48, 10.56, 48.63], [-1.1, 11.8, 46.74], [-4.22, 5.6, 46.79], [-4.0, 13.45, 44.89], [-0.48, 10.56, 44.89], [-1.09, 11.8, 43.01], [-3.38, 12.22, 43.01], [1.81, 10.14, 41.13], [-0.48, 10.56, 41.13], [-1.09, 11.8, 39.25], [-4.21, 5.59, 39.25], [1.82, 10.16, 37.41], [-0.48, 10.58, 37.36], [-1.12, 11.83, 35.46], [-4.19, 5.59, 35.57], [1.66, 10.52, 34.19], [-0.52, 10.66, 33.53], [-7.91, 8.82, 50.06], [2.38, 8.98, 50.64], [-4.83, 6.81, 48.74], [-7.12, 7.24, 48.63], [-7.73, 8.49, 46.74], [-6.71, 10.58, 46.79], [1.81, 10.14, 44.89], [-7.11, 7.25, 44.89], [-7.73, 8.48, 43.01], [2.42, 8.9, 43.01], [-4.83, 6.82, 41.13], [-7.11, 7.25, 41.13], [-7.73, 8.48, 39.25], [-6.7, 10.56, 39.25], [-4.85, 6.85, 37.44], [-7.13, 7.27, 37.35], [-7.67, 8.57, 35.45], [-6.75, 10.63, 35.31], [-4.99, 7.16, 34.17], [-7.14, 7.28, 33.51], [-2.1, 5.5, 50.06], [-4.25, 5.66, 50.64], [0.98, 3.5, 48.74], [-1.31, 3.93, 48.63], [-1.93, 5.17, 46.74], [-0.9, 7.26, 46.79], [-4.83, 6.82, 44.89], [-1.31, 3.93, 44.89], [-1.92, 5.16, 43.01], [-4.21, 5.59, 43.01], [0.98, 3.5, 41.13], [-1.31, 3.93, 41.13], [-1.92, 5.16, 39.25], [-0.89, 7.25, 39.25], [1.02, 3.43, 37.26], [-1.29, 3.94, 37.36], [-1.87, 5.15, 35.45], [-0.89, 7.25, 35.54], [0.43, 4.41, 32.25], [-1.55, 4.12, 33.43], [-4.59, 10.48, 50.06], [-6.74, 10.63, 50.64], [-1.51, 8.47, 48.74], [-3.8, 8.9, 48.63], [-4.42, 10.14, 46.74], [-3.39, 12.24, 46.79], [0.98, 3.5, 44.89], [-3.8, 8.9, 44.89], [-4.41, 10.14, 43.01], [-6.7, 10.56, 43.01], [-1.51, 8.48, 41.13], [-3.8, 8.9, 41.13], [-4.41, 10.14, 39.25], [-3.38, 12.22, 39.25], [-1.53, 8.5, 37.42], [-3.81, 8.93, 37.36], [-4.53, 10.17, 35.48], [-3.4, 12.22, 35.5], [-1.64, 8.8, 34.12], [-3.82, 8.97, 33.57], [1.22, 7.16, 50.06], [-0.94, 7.32, 50.64], [-4.0, 13.45, 48.74], [2.01, 5.59, 48.63], [1.39, 6.83, 46.74], [2.41, 8.92, 46.79], [-1.51, 8.48, 44.89], [2.01, 5.59, 44.89], [1.39, 6.82, 43.01], [-0.89, 7.25, 43.01], [-4.0, 13.45, 41.13], [2.01, 5.59, 41.13], [1.39, 6.82, 39.25], [2.42, 8.9, 39.25], [-4.01, 13.47, 37.4], [1.99, 5.58, 37.37], [1.39, 6.79, 35.47], [2.43, 8.9, 35.52], [-4.19, 13.69, 33.97], [1.92, 5.68, 33.55]], "largest_force_eV_per_A": 0.042}, "notes_on_the_results": {"warnings": ["Alone, the slab of Ba₂ZnN₂ has states deep in its gap, as a face that isn't fully reconstructed does. Its bare levels, the dipole and the work may therefore be far from a real surface's, and so may the line-up where the crystals hardly bond.", "In r²SCAN's narrower gaps the two crystals' bands overlap, so charge that passes between them may make the offsets too small.", "The joined cell has rearranged, moving an atom of Zn in ZnS by 1.7 Å, and another search could end elsewhere."]}, "run_times": ["structure search with the learned potential PET-MAD and D3 (220 atoms): 405 s on 16 vCPUs (AMD EPYC).", "r²SCAN+rVV10 potentials and edges of a bulk crystal in our DFT code, 2 runs (2 to 5 atoms): 4 to 5 s each on 16 vCPUs (AMD EPYC).", "HSE06 band edges of a bulk crystal in our DFT code, 2 runs (2 to 5 atoms): 9 s each on 16 vCPUs (Intel Xeon).", "r²SCAN+rVV10 relaxation of a slab in our DFT code, 2 runs (120 to 220 atoms): 616 to 3,489 s each on 16 vCPUs (AMD EPYC).", "r²SCAN+rVV10 single point of a slab in our DFT code (220 atoms): 736 s on 60 vCPUs (AMD EPYC).", "r²SCAN+rVV10 single point of a slab in our DFT code (120 atoms): 479 s on 16 vCPUs (AMD EPYC).", "r²SCAN+rVV10 relaxation of a slab in our DFT code (100 atoms): 51 s on 16 vCPUs (AMD EPYC).", "r²SCAN+rVV10 single point of a slab in our DFT code (100 atoms): 63 s on 16 vCPUs (AMD EPYC)."]}